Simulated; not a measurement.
{"series": "Wet etching by H₂O₂ with HCl, as an oxidant, with 3 further water molecules: Si–GeH₃, with H or OH on the centre", "what_changes": "the number of OH groups on the centre", "about": "These values are gathered from the members' own records, and the series may have further members that aren't given here. A pair of members is compared in the methods that have both. The methods disagree on it if two put it in opposite orders, each by more than any stated margin, and it's otherwise too close to tell if one is within that margin. Signs are counted likewise. A percentage is null where the mean size is within the margin. Agreement between methods doesn't show that they're right.", "quantities": [{"quantity": "the free-energy barrier at 25 °C, in kJ/mol, as the largest rise from the separate reactants, their complex or an intermediate", "methods_and_checks": ["Each cluster is a free molecule, whose name gives the bond that breaks after a dash, or as atoms 1 and 2 of its SMILES, and one step's rate isn't a film's etch rate. The functionals' values are def2-TZVPD single points by PySCF 2.15.1, in SMD water unless another continuum is named, on B3LYP-D4's structures, which a learned potential proposed, and with B3LYP-D4's vibrations. Any CCSD(T) is Psi4 1.11's DLPNO, with MP2's correction to the basis limit and ωB97M-V's solvation. The separate reactants are the cluster alone, and the etchant with its waters, each at 1 mol/L but for water, which is pure. Every method's barrier is along the path whose top is the lowest found by ωB97M-V, though it may start from a minimum beside that path, and every method's highest free energy is on that same path, which needn't be the lowest by the other methods. These calculations missed their check against measurements. ωB97M-V's barriers are 13 kJ/mol (17%) off on average for molecules in water, and order 49 of 53 clearly different pairs rightly, but its differences are about as far off as the measured ones are large. Against films' etch rates it's 27 kJ/mol (30%) off for Si, Ge and their compounds, and 44 (54%) too low for metals' oxides. It orders only 24 of 35 clear pairs of films rightly, and wrongly makes nitride faster than silica in dilute HF, and Ge slower than Si in H₂O₂.", "In our oxidations by peroxides, ωB97M-V is on average 14 kJ/mol (about 12% of the barrier) above CCSD(T) at 100 highest saddles whose O–O is over 1.7 Å, by up to 49, but on average level with it at 292 shorter ones. So a barrier with a long O–O is probably too high, and its choice between two mechanisms with unlike O–O lengths is unreliable.", "The products' complex is the lowest oxidised form that was found, which may lie further steps beyond the last saddle.", "The etchant's parts start together, and the cost of bringing them together from a dilute bath is left out."], "members": [{"member": "SiH₃–GeH₃", "note": "Oxidation in one step. Its zero leaves out the coming together of Cl⁻, H₃O⁺ and H₂O₂ from a dilute bath, whose free energy is +42 kJ/mol by ωB97M-V at 1 mol/L, from three waters round each.", "ωB97M-V": 131.1, "PBE0-D3(BJ)": 122.0, "r²SCAN-D4": 97.5, "LC-ωPBE-D3(BJ)": 147.6, "ωB97M-V in C-PCM": 132.9}, {"member": "SiH₂(OH)–GeH₃", "note": "Oxidation in several steps. Its zero leaves out the coming together of Cl⁻, H₃O⁺ and H₂O₂ from a dilute bath, whose free energy is +42 kJ/mol by ωB97M-V at 1 mol/L, from three waters round each.", "ωB97M-V": 85.7, "PBE0-D3(BJ)": 70.3, "r²SCAN-D4": 47.2, "LC-ωPBE-D3(BJ)": 104.4, "ωB97M-V in C-PCM": 85.5}, {"member": "SiH(OH)₂–GeH₃", "note": "Oxidation in several steps. Its zero leaves out the coming together of Cl⁻, H₃O⁺ and H₂O₂ from a dilute bath, whose free energy is +42 kJ/mol by ωB97M-V at 1 mol/L, from three waters round each.", "ωB97M-V": 86.6, "PBE0-D3(BJ)": 71.7, "r²SCAN-D4": 46.4, "LC-ωPBE-D3(BJ)": 102.7, "ωB97M-V in C-PCM": 77.7}, {"member": "Si(OH)₃–GeH₃", "note": "Oxidation in several steps. Its zero leaves out the coming together of Cl⁻, H₃O⁺ and H₂O₂ from a dilute bath, whose free energy is +42 kJ/mol by ωB97M-V at 1 mol/L, from three waters round each.", "ωB97M-V": 94.3, "PBE0-D3(BJ)": 75.3, "r²SCAN-D4": 50.9, "LC-ωPBE-D3(BJ)": 112.2, "ωB97M-V in C-PCM": 87.4}], "agreement": {"margin": 4.0, "all methods": {"on_each_member's_sign": {"agree": 4, "disagree": 0}, "on_each_pair's_order": {"agree": 3, "disagree": 0, "too_close_to_tell": 3}}, "PBE0-D3(BJ) against ωB97M-V": {"on_each_member's_sign": {"agree": 4, "disagree": 0}, "on_each_pair's_order": {"agree": 4, "disagree": 0, "too_close_to_tell": 2}, "mean_difference": -14.6, "mean_absolute_difference_as_percent_of_the_mean_size": 14.7, "mean_absolute_difference_in_changes_between_members_as_percent_of_their_mean_size": 21.0}, "r²SCAN-D4 against ωB97M-V": {"on_each_member's_sign": {"agree": 4, "disagree": 0}, "on_each_pair's_order": {"agree": 4, "disagree": 0, "too_close_to_tell": 2}, "mean_difference": -38.9, "mean_absolute_difference_as_percent_of_the_mean_size": 39.2, "mean_absolute_difference_in_changes_between_members_as_percent_of_their_mean_size": 21.6}, "LC-ωPBE-D3(BJ) against ωB97M-V": {"on_each_member's_sign": {"agree": 4, "disagree": 0}, "on_each_pair's_order": {"agree": 5, "disagree": 0, "too_close_to_tell": 1}, "mean_difference": 17.3, "mean_absolute_difference_as_percent_of_the_mean_size": 17.4, "mean_absolute_difference_in_changes_between_members_as_percent_of_their_mean_size": 6.4}, "ωB97M-V in C-PCM against ωB97M-V": {"on_each_member's_sign": {"agree": 4, "disagree": 0}, "on_each_pair's_order": {"agree": 4, "disagree": 0, "too_close_to_tell": 2}, "mean_difference": -3.55, "mean_absolute_difference_as_percent_of_the_mean_size": 4.5, "mean_absolute_difference_in_changes_between_members_as_percent_of_their_mean_size": 27.0}}}, {"quantity": "the path's highest free energy above the separate reactants at 25 °C, in kJ/mol", "methods_and_checks": ["Each cluster is a free molecule, whose name gives the bond that breaks after a dash, or as atoms 1 and 2 of its SMILES, and one step's rate isn't a film's etch rate. The functionals' values are def2-TZVPD single points by PySCF 2.15.1, in SMD water unless another continuum is named, on B3LYP-D4's structures, which a learned potential proposed, and with B3LYP-D4's vibrations. Any CCSD(T) is Psi4 1.11's DLPNO, with MP2's correction to the basis limit and ωB97M-V's solvation. The separate reactants are the cluster alone, and the etchant with its waters, each at 1 mol/L but for water, which is pure. Every method's barrier is along the path whose top is the lowest found by ωB97M-V, though it may start from a minimum beside that path, and every method's highest free energy is on that same path, which needn't be the lowest by the other methods. These calculations missed their check against measurements. ωB97M-V's barriers are 13 kJ/mol (17%) off on average for molecules in water, and order 49 of 53 clearly different pairs rightly, but its differences are about as far off as the measured ones are large. Against films' etch rates it's 27 kJ/mol (30%) off for Si, Ge and their compounds, and 44 (54%) too low for metals' oxides. It orders only 24 of 35 clear pairs of films rightly, and wrongly makes nitride faster than silica in dilute HF, and Ge slower than Si in H₂O₂.", "In our oxidations by peroxides, ωB97M-V is on average 14 kJ/mol (about 12% of the barrier) above CCSD(T) at 100 highest saddles whose O–O is over 1.7 Å, by up to 49, but on average level with it at 292 shorter ones. So a barrier with a long O–O is probably too high, and its choice between two mechanisms with unlike O–O lengths is unreliable.", "The products' complex is the lowest oxidised form that was found, which may lie further steps beyond the last saddle.", "The etchant's parts start together, and the cost of bringing them together from a dilute bath is left out."], "members": [{"member": "SiH₃–GeH₃", "ωB97M-V": 131.1, "PBE0-D3(BJ)": 122.0, "r²SCAN-D4": 97.5, "LC-ωPBE-D3(BJ)": 147.6, "ωB97M-V in C-PCM": 132.9}, {"member": "SiH₂(OH)–GeH₃", "ωB97M-V": 85.7, "PBE0-D3(BJ)": 70.3, "r²SCAN-D4": 47.2, "LC-ωPBE-D3(BJ)": 104.4, "ωB97M-V in C-PCM": 85.5}, {"member": "SiH(OH)₂–GeH₃", "ωB97M-V": 86.6, "PBE0-D3(BJ)": 71.7, "r²SCAN-D4": 46.4, "LC-ωPBE-D3(BJ)": 102.7, "ωB97M-V in C-PCM": 77.7}, {"member": "Si(OH)₃–GeH₃", "ωB97M-V": 94.3, "PBE0-D3(BJ)": 75.3, "r²SCAN-D4": 50.9, "LC-ωPBE-D3(BJ)": 112.2, "ωB97M-V in C-PCM": 87.4}], "agreement": {"margin": 4.0, "all methods": {"on_each_member's_sign": {"agree": 4, "disagree": 0}, "on_each_pair's_order": {"agree": 3, "disagree": 0, "too_close_to_tell": 3}}, "PBE0-D3(BJ) against ωB97M-V": {"on_each_member's_sign": {"agree": 4, "disagree": 0}, "on_each_pair's_order": {"agree": 4, "disagree": 0, "too_close_to_tell": 2}, "mean_difference": -14.6, "mean_absolute_difference_as_percent_of_the_mean_size": 14.7, "mean_absolute_difference_in_changes_between_members_as_percent_of_their_mean_size": 21.0}, "r²SCAN-D4 against ωB97M-V": {"on_each_member's_sign": {"agree": 4, "disagree": 0}, "on_each_pair's_order": {"agree": 4, "disagree": 0, "too_close_to_tell": 2}, "mean_difference": -38.9, "mean_absolute_difference_as_percent_of_the_mean_size": 39.2, "mean_absolute_difference_in_changes_between_members_as_percent_of_their_mean_size": 21.6}, "LC-ωPBE-D3(BJ) against ωB97M-V": {"on_each_member's_sign": {"agree": 4, "disagree": 0}, "on_each_pair's_order": {"agree": 5, "disagree": 0, "too_close_to_tell": 1}, "mean_difference": 17.3, "mean_absolute_difference_as_percent_of_the_mean_size": 17.4, "mean_absolute_difference_in_changes_between_members_as_percent_of_their_mean_size": 6.4}, "ωB97M-V in C-PCM against ωB97M-V": {"on_each_member's_sign": {"agree": 4, "disagree": 0}, "on_each_pair's_order": {"agree": 4, "disagree": 0, "too_close_to_tell": 2}, "mean_difference": -3.55, "mean_absolute_difference_as_percent_of_the_mean_size": 4.5, "mean_absolute_difference_in_changes_between_members_as_percent_of_their_mean_size": 27.0}}}]}